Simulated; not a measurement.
{"title": "Ordered monolayers of R–COOH (R = octadecyl) on bare β-Mo₂N(001), with an N-rich top layer", "method": "Plane-wave PAW DFT in VASP 6.6.1, at 0 K with no vibrations. rev-vdW-DF2 relaxed the structures, and r²SCAN+rVV10, optB88-vdW and BEEF-vdW are single points on those. The three vdW-DFs use VASP's recommended PAW datasets at 500 eV, and r²SCAN+rVV10 harder ones at 600 eV. The single points have real-space projectors, a dipole correction and on a metal a finer mesh of k-points than the relaxations. Smearing is Gaussian, of 0.15 eV on a metal and otherwise 0.03, and energies are extrapolated to none. At each density, rigid molecules with extended chains were packed from random starts, the learned potential PET-MAD-S with D3 relaxed and varied the best of those, and DFT relaxed the lowest few. The free molecule is the lowest of up to four conformers, with its chain extended. A second search on the potential began from the lowest arrangements of the heads and their protons that it had found with ethyl tails.", "known_errors": "This kind of calculation missed our marks against measured monolayers, each of which was compared at its measured density, or else at the one with the lowest energy per molecule. For 33 layers the change of work function was off by 0.5 to 0.6 eV (69 to 87%, by the functional), mostly too negative, which is about as poor as guessing one value. Only 8 of those were measured from a clean face, and there rev-vdW-DF2 was off by 0.4 eV (56%). The tilts of 22 were off by 23° (109%), mostly too large. The thicknesses of 13 were off by 18%, and the densities of 18 by 19%, both mostly too small. The energies are unchecked. A second, harder search of 55 random layers found a packing over 0.1 eV lower for 3 of them, by up to 0.3 eV (16%). It moved their changes of work function, which depend strongly on the packing, by about 0.14 eV (12%) on average, and by up to 1.6 eV. Finer k-points moved 16 layers' energies by at most 0.02 eV (0.3% on average). The layer is a perfect crystal with at most three molecules in its cell, on a flat face. So small a cell can space the heads unevenly, which overstates a layer's crowding. A real layer has disordered chains, domains and pinholes, and may rebuild the face, as thiolates do on Cu, Ag and Au by binding adatoms. The search started from the stated form of the head, with acidic protons free to move, so another form may be lower. No barrier to forming the layer, or to its falling apart, was calculated. The energies leave out the entropy that a gas loses on binding, and any solvent, so they don't by themselves say which density forms. ", "face": {"name": "bare β-Mo₂N(001), with an N-rich top layer", "made": "The slab was cut from the bulk crystal, with 4 atomic layers. The lowest 2 are held at the bulk's places. A wide search with a learned potential then found this form, in which the second layer's N have moved up into the top one. In rev-vdW-DF2, in our DFT code and a larger cell, it's 1.7 eV per nm² lower than the relaxed cut. It keeps the lattice constants of r²SCAN+rVV10, and was relaxed again in each layer's own cell.", "caveat": "In r²SCAN+rVV10 this slab can have weak magnetic moments, which may be an artefact of the functional. The values here are with no spin. A layer may bind the face as it was cut so much more strongly as to undo this form, which the search didn't try."}, "molecule": {"formula": "C₁₉H₃₈O₂", "smiles": "OC(=O)CCCCCCCCCCCCCCCCCC", "R": "octadecyl"}, "equation": "R–COOH → RCOO* + ½ H₂", "notation": "* marks what is on the face, and a negative energy is downhill from the clean face and the gas. A tilt is from the face's normal, and the thickness runs from the clean face's highest atom to each molecule's highest, both other than H, and is averaged over the cell's molecules. The change of work function is that of the vacuum level over the face, against that under the slab.", "layers": [{"molecules_per_nm²": 5.54, "area_per_molecule_Å²": 18.0, "molecules_in_the_cell": 1, "k_points": "10×10", "energy_of_the_equation_per_molecule_eV": {"rev-vdW-DF2": -3.5, "r²SCAN+rVV10": -3.76, "optB88-vdW": -4.25, "BEEF-vdW": -2.67}, "energy_per_area_in_rev-vdW-DF2_eV_per_nm²": -19.4, "change_of_work_function_eV": {"rev-vdW-DF2": -0.41, "r²SCAN+rVV10": -0.17, "optB88-vdW": -0.34, "BEEF-vdW": -0.2}, "work_function_of_the_clean_slab_eV": {"rev-vdW-DF2": 3.99, "r²SCAN+rVV10": 3.63, "optB88-vdW": 4.0, "BEEF-vdW": 3.95}, "tilt_of_each_tail_degrees": [22], "thickness_Å": 23.9, "gauche_bonds_within_the_cell's_tails": 0, "each_molecule's_bonds_to_the_face_Å": ["O–Mo 2.12, O–Mo 2.17"], "packings_relaxed_with_the_potential": 192, "DFT's_other_packings_above_it_eV_per_molecule": [0.0, 0.01]}, {"molecules_per_nm²": 3.69, "area_per_molecule_Å²": 27.1, "molecules_in_the_cell": 2, "k_points": "5×7", "energy_of_the_equation_per_molecule_eV": {"rev-vdW-DF2": -3.49, "r²SCAN+rVV10": -3.69, "optB88-vdW": -4.17, "BEEF-vdW": -3.1}, "energy_per_area_in_rev-vdW-DF2_eV_per_nm²": -12.9, "change_of_work_function_eV": {"rev-vdW-DF2": -0.64, "r²SCAN+rVV10": -0.47, "optB88-vdW": -0.59, "BEEF-vdW": -0.46}, "work_function_of_the_clean_slab_eV": {"rev-vdW-DF2": 4.0, "r²SCAN+rVV10": 3.64, "optB88-vdW": 4.0, "BEEF-vdW": 3.96}, "tilt_of_each_tail_degrees": [48, 48], "thickness_Å": 18.3, "gauche_bonds_within_the_cell's_tails": 0, "each_molecule's_bonds_to_the_face_Å": ["O–Mo 2.11, O–Mo 2.18", "O–Mo 2.14, O–Mo 2.18"], "packings_relaxed_with_the_potential": 239, "DFT's_other_packings_above_it_eV_per_molecule": [0.04, 0.04]}], "between_the_densities": {"molecules_per_nm²_with_the_lowest_energy_per_molecule": {"rev-vdW-DF2": 5.54, "r²SCAN+rVV10": 5.54, "optB88-vdW": 5.54, "BEEF-vdW": 3.69}, "one_density_is_within_0.05_eV_of_the_lowest_in_every_method": false, "energy_of_each_added_molecule_eV": {"from 3.69 to 5.54 per nm²": {"rev-vdW-DF2": -3.5, "r²SCAN+rVV10": -3.9, "optB88-vdW": -4.4, "BEEF-vdW": -1.8}}, "note": "An added molecule's energy is a small difference between two layers, which magnifies their errors several times."}, "structure_of_one_layer": {"molecules_per_nm²": 5.54, "cell_Å": [[3.004, -3.004, 0.0], [3.004, 3.004, 0.0], [0.0, 0.0, 48.0]], "atoms_Å": ["Mo 3.00 0.00 1.00 held", "N 1.50 -1.50 1.11 held", "Mo 0.00 0.00 1.22 held", "Mo 1.50 1.50 2.97 held", "N 3.00 0.00 3.09 held", "Mo 1.50 -1.50 3.20 held", "Mo 3.00 2.97 5.07", "Mo 3.00 0.01 5.13", "Mo 1.63 -1.51 7.02", "N 3.01 2.88 7.10", "Mo 1.37 1.50 7.02", "N 3.00 0.12 7.18", "O 4.13 -1.44 9.17", "C 2.98 -1.27 9.70", "O 1.85 -1.48 9.12", "C 2.88 -0.64 11.07", "C 4.01 -0.84 12.07", "C 3.76 -0.02 13.33", "C 4.80 -0.19 14.44", "C 4.50 0.65 15.68", "C 5.51 0.47 16.81", "C 5.19 1.31 18.05", "C 6.18 1.13 19.19", "C 5.86 1.98 20.42", "C 6.85 1.80 21.57", "C 6.53 2.65 22.80", "C 7.51 2.46 23.96", "C 7.19 3.31 25.18", "C 8.17 3.13 26.34", "C 7.84 3.98 27.56", "C 8.81 3.79 28.73", "C 8.48 4.66 29.95", "C 9.44 4.48 31.12", "H 1.91 -0.94 11.51", "H 2.78 0.43 10.83", "H 4.98 -0.55 11.60", "H 4.10 -1.91 12.34", "H 2.77 -0.28 13.74", "H 3.70 1.05 13.06", "H 4.86 -1.26 14.72", "H 5.81 0.07 14.05", "H 3.49 0.39 16.05", "H 4.46 1.71 15.39", "H 6.52 0.72 16.45", "H 5.55 -0.60 17.10", "H 5.15 2.38 17.76", "H 4.17 1.06 18.41", "H 6.22 0.07 19.48", "H 7.20 1.38 18.84", "H 5.83 3.05 20.13", "H 4.84 1.73 20.78", "H 7.87 2.05 21.22", "H 6.88 0.73 21.86", "H 6.50 3.72 22.51", "H 5.50 2.41 23.15", "H 8.53 2.71 23.60", "H 7.54 1.40 24.24", "H 7.16 4.38 24.89", "H 6.16 3.07 25.53", "H 9.19 3.37 25.99", "H 8.19 2.06 26.63", "H 7.82 5.05 27.27", "H 6.81 3.74 27.91", "H 8.82 2.73 29.03", "H 9.84 4.03 28.39", "H 8.46 5.72 29.64", "H 7.45 4.43 30.28", "H 9.18 5.14 31.96", "H 10.48 4.72 30.82", "H 9.43 3.44 31.49"]}, "run_times": ["rev-vdW-DF2 relaxation of a molecule in VASP, with the learned potential PET-MAD-S choosing the steps, 2 runs (59 atoms): 527 to 528 s each on 32 vCPUs (AMD EPYC).", "single points of a molecule in VASP, in rev-vdW-DF2, optB88-vdW, BEEF-vdW (59 atoms): 360 s on 32 vCPUs (Intel Xeon).", "single points of a molecule in VASP, in r²SCAN+rVV10 (59 atoms): 431 s on 32 vCPUs (AMD EPYC).", "rev-vdW-DF2 relaxation of a molecule in VASP, with the learned potential PET-MAD-S choosing the steps (2 atoms): 160 s on 8 vCPUs (AMD EPYC).", "single points of a molecule in VASP, in rev-vdW-DF2, optB88-vdW, BEEF-vdW (2 atoms): 206 s on 8 vCPUs (AMD EPYC).", "single points of a molecule in VASP, in r²SCAN+rVV10 (2 atoms): 183 s on 8 vCPUs (AMD EPYC).", "search over packings with the learned potential PET-MAD-S and D3, 6 runs (22 to 70 atoms): 155 to 1,478 s each on 16 vCPUs (AMD EPYC, Intel Xeon).", "rev-vdW-DF2 relaxation in VASP, with the learned potential PET-MAD-S choosing the steps, 6 runs (70 to 152 atoms): 1,024 to 7,780 s each on 32 vCPUs (AMD EPYC, Intel Xeon).", "rev-vdW-DF2 relaxation in VASP, with the learned potential PET-MAD-S choosing the steps, 4 runs (12 to 36 atoms): 710 to 6,878 s each on 16 vCPUs (AMD EPYC).", "single points in VASP, in rev-vdW-DF2, optB88-vdW, BEEF-vdW, 2 runs (70 to 152 atoms): 1,897 to 7,245 s each on 32 vCPUs (AMD EPYC).", "single points in VASP, in r²SCAN+rVV10, 4 runs (12 to 152 atoms): 1,487 to 7,710 s each on 32 vCPUs (AMD EPYC, Intel Xeon).", "single points in VASP, in rev-vdW-DF2, with spin, 2 runs (70 to 152 atoms): 756 to 2,559 s each on 32 vCPUs (AMD EPYC, Intel Xeon).", "single points in VASP, in rev-vdW-DF2, optB88-vdW, BEEF-vdW, 2 runs (12 to 36 atoms): 1,320 to 6,745 s each on 16 vCPUs (AMD EPYC).", "search over packings with the learned potential PET-MAD-S and D3, 6 runs (56 to 152 atoms): 578 to 2,263 s each on 32 vCPUs (AMD EPYC, Intel Xeon)."]}